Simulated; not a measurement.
{"material": "Pnma GeS(100) on Ibam Ba₂ZnAs₂(010)", "family": "junctions of semiconductors and insulators", "design": {"substrate": "Ba2ZnAs2", "film": "GeS", "fit": 1}, "method": "One abrupt interface between two stoichiometric slabs in vacuum, at 0 K, with the film strained to the substrate. Indices are on the axes of each space group's standard setting. Each crystal was relaxed beforehand in r²SCAN+rVV10 in VASP. The learned potential PET-MAD ranked its faces and endings, and with D3 chose the arrangement, and but for magnetic metals and some other magnets set the film's thinning and inner displacements and each slab's far face, which DFT holds as they are. r²SCAN+rVV10 in our DFT code (PAW, 480 eV, dipole correction) relaxed up to 6 Å on each side of the interface, and the same atoms of each slab alone, for up to three pairs of endings. The values are those of the pair with the highest work of separation less the cost of its two cuts, which is the potential's less what the bare slabs gain in DFT. Band edges are those of the unstrained bulk crystals in HSE06, plus any spin–orbit shift from r²SCAN in VASP, lined up by the atoms' potentials in each slab's middle, and followed to the interface along any field there.", "check_against_measurements": {"summary": "The valence offsets were compared with published measurements on 103 pairs, whatever face was measured, and the conduction offsets on 40, many of them derived from measured gaps. They were 0.91 and 0.93 eV off (root mean square). Half of the valence offsets were within 0.38 eV, but 19 missed by over 1 eV, and the worst by 3.9 eV. Sorted afterwards, those with a face that is said to be made neutral by a partly filled plane, or with a warning of a field, did no better than predicting no change, and those with a gap of over 6 eV were about 1.2 eV off. The work and the dipole are unchecked. About a fifth of the library was added after this comparison: most of its magnets, ordered alloys and semimetals, every crystal of over 24 atoms, and those with Pr, Nd or a noble gas.", "properties": {"valence offset": {"bar": "missed, with a mean error in a change of 0.92 eV, against a bar of 0.35 and 1.76 for predicting no change", "least_change_taken_as_resolved": "0.95 eV"}, "conduction offset": {"bar": "missed, with a mean error in a change of 0.70 eV, against a bar of 0.35 and 1.42 for predicting no change", "least_change_taken_as_resolved": "0.95 eV"}}}, "known_limit": "Our DFT code often warns that a k-mesh, which is shifted off Γ, lacks the crystal's symmetry. For 107 bulk crystals with that warning, the HSE06 gaps were within 0.1 eV of VASP's. Its effect on the slabs is untested.", "warnings": ["Nothing tests how far the two crystals would react in time, or whether this interface could be grown. Other faces, endings or oxygen contents can give very different values."], "substrate": {"formula": "Ba2ZnAs2", "space_group": "Ibam", "lattice_lengths_A": [6.881, 13.437, 6.543], "face": "(010)", "cells_in_the_ending": 1, "outer_planes_before_relaxing": "Ba₂, As₂ at 0.4 Å, Zn₂ at 1.9 Å", "on_the_relaxed_bare_face": "each element's outermost atom lies at a depth of 0.0 Å for Ba, 0.4 Å for As and 1.9 Å for Zn", "hse06_gap_eV": 1.12, "r2scan_rvv10_gap_without_spin_orbit_coupling_eV": 0.87, "spin_orbit_coupling_included": true, "bare_ionisation_energy_eV": 2.95, "bare_electron_affinity_eV": 1.84}, "film": {"formula": "GeS", "space_group": "Pnma", "lattice_lengths_A": [10.519, 3.602, 4.409], "face": "(100)", "cells_in_the_ending": 1, "outer_planes_before_relaxing": "GeS, GeS at 2.5 Å", "on_the_relaxed_bare_face": "each element's outermost atom lies at a depth of 0.0 Å for Ge and 0.3 Å for S", "note": "The lattice lengths are the unstrained crystal's, and the bare levels the strained film's.", "hse06_gap_eV": 1.69, "r2scan_rvv10_gap_without_spin_orbit_coupling_eV": 1.3, "spin_orbit_coupling_included": true, "bare_ionisation_energy_eV": 5.08, "bare_electron_affinity_eV": 3.4}, "fit": "6 cells of GeS(100) on 2 of Ba₂ZnAs₂(010), with [010] along [100], in 90.0 Å² and 200 atoms; the film is strained by −1.1% and −4.5% in the plane and +1.4% along its normal", "values": {"valence_offset_eV": -0.73, "conduction_offset_eV": -0.16, "work_of_separation_J_per_m2": 0.63, "shortest_distance_across_A": 2.61, "interface_dipole_eV": 1.4, "alignment": "staggered (type II), with the lower conduction edge in GeS and the higher valence edge in Ba₂ZnAs₂"}, "standard_errors": {}, "definitions": {"valence_offset_eV": "The film's valence edge less the substrate's.", "conduction_offset_eV": "The film's conduction edge less the substrate's.", "work_of_separation_J_per_m2": "The energy to part the interface into two relaxed slabs, with the film still strained.", "shortest_distance_across_A": "The shortest distance between an atom of the substrate and one of the film.", "interface_dipole_eV": "How far joining raises the film's levels against the substrate's, from where a common vacuum level puts them."}, "search": ["the learned potential PET-MAD, with D3's dispersion, relaxed 32 placings, and has a work of separation of 0.60 J/m² for this one", "Ba₂ZnAs₂ ends, before relaxing and in one cell of its face, in Ba₂, As₂ at 0.4 Å, Zn₂ at 1.9 Å", "GeS ends, before relaxing and in one cell of its face, in GeS, GeS at 2.5 Å"], "other_endings": [], "bonding": "shortest distance across 2.61 Å (Ge–As, the film's atom first); contacts within 1.17 times their covalent radii and 0.7 Å of both atoms' shortest: Ge–As 1.1 per nm² at 2.61 Å, S–Ba 4.4 per nm² at 3.23–3.52 Å, Ge–Ba 5.6 per nm² at 3.35–3.82 Å", "structure": {"cell_A": [[0.0, 6.881, 0.0], [-13.086, 0.0, 0.0], [0.0, 0.0, 64.0]], "symbols": "Ba Ba As As Zn Zn As As Ba Ba Ba Ba As As Zn Zn As As Ba Ba Ba Ba As As Zn Zn As As Ba Ba Ba Ba As As Zn Zn As As Ba Ba Ba Ba As As Zn Zn As As Ba Ba Ba Ba As As Zn Zn As As Ba Ba Ba Ba As As Zn Zn As As Ba Ba Ba Ba As As Zn Zn As As Ba Ba Ge S S Ge Ge S S Ge Ge S S Ge Ge S S Ge Ge S S Ge Ge S S Ge Ge S S Ge Ge S S Ge Ge S S Ge Ge S S Ge Ge S S Ge Ge S S Ge Ge S S Ge Ge S S Ge Ge S S Ge Ge S S Ge Ge S S Ge Ge S S Ge Ge S S Ge Ge S S Ge Ge S S Ge Ge S S Ge Ge S S Ge Ge S S Ge Ge S S Ge Ge S S Ge Ge S S Ge Ge S S Ge Ge S S Ge Ge S S Ge", "substrate_atoms": 80, "positions_from_the_learned_potential_A": [[-6.54, 5.43, 6.5], [-3.27, 1.46, 6.5], [-3.28, 4.83, 6.95], [-0.0, 2.06, 6.95], [-4.9, 3.45, 8.4], [-1.64, 3.45, 8.4], [-3.27, 2.05, 9.78], [-6.54, 4.84, 9.78], [-0.0, 1.34, 10.24], [-3.27, 5.55, 10.24], [-3.27, 2.1, 13.19], [-6.54, 4.78, 13.19], [-0.0, 1.39, 13.61], [-3.27, 5.5, 13.61], [-1.64, 6.88, 15.06], [-4.91, 6.88, 15.06], [-6.54, 5.5, 16.5], [-3.27, 1.39, 16.5], [-3.27, 4.78, 16.92], [-0.0, 2.1, 16.92], [-6.54, 5.54, 19.91], [-3.27, 1.34, 19.91], [-3.27, 4.83, 20.33], [-0.0, 2.06, 20.33], [-4.91, 3.44, 21.77], [-1.64, 3.44, 21.77], [-3.27, 2.06, 23.22], [-6.54, 4.83, 23.22], [-0.0, 1.34, 23.64], [-3.27, 5.54, 23.64], [-3.21, 2.12, 26.61], [-6.45, 4.72, 26.59], [-13.02, 1.4, 27.06], [-3.16, 5.49, 27.03], [-1.63, 0.04, 28.52], [-4.83, 6.87, 28.42], [-6.48, 5.44, 29.76], [-3.23, 1.39, 29.87], [-3.34, 4.79, 30.45], [-12.93, 2.2, 30.31], [-0.0, 5.43, 6.5], [-9.81, 1.46, 6.5], [-9.82, 4.83, 6.95], [-6.54, 2.06, 6.95], [-11.45, 3.45, 8.4], [-8.18, 3.45, 8.4], [-9.81, 2.05, 9.78], [-0.0, 4.84, 9.78], [-6.54, 1.34, 10.24], [-9.82, 5.55, 10.24], [-9.81, 2.1, 13.19], [-13.09, 4.78, 13.19], [-6.54, 1.39, 13.61], [-9.81, 5.5, 13.61], [-8.18, 6.88, 15.06], [-11.45, 6.88, 15.06], [-13.09, 5.5, 16.5], [-9.81, 1.39, 16.5], [-9.81, 4.78, 16.92], [-6.54, 2.1, 16.92], [-13.09, 5.54, 19.91], [-9.81, 1.34, 19.91], [-9.81, 4.83, 20.33], [-6.54, 2.06, 20.33], [-11.45, 3.44, 21.77], [-8.18, 3.44, 21.77], [-9.81, 2.06, 23.22], [-13.09, 4.83, 23.22], [-6.54, 1.34, 23.64], [-9.81, 5.54, 23.64], [-9.75, 2.13, 26.58], [-13.05, 4.82, 26.61], [-6.48, 1.33, 26.97], [-9.81, 5.47, 27.04], [-8.11, 6.87, 28.37], [-11.34, 0.05, 28.47], [-13.03, 5.61, 29.99], [-9.71, 1.37, 29.81], [-9.62, 4.81, 30.36], [-6.55, 1.79, 30.54], [-7.69, 4.62, 57.5], [-6.07, 2.9, 57.17], [-8.24, 4.62, 55.12], [-9.86, 2.9, 54.81], [-6.44, 4.6, 52.08], [-8.06, 2.89, 51.79], [-10.24, 4.6, 49.69], [-8.62, 2.88, 49.39], [-7.57, 4.64, 46.75], [-5.95, 2.92, 46.45], [-8.13, 4.64, 44.36], [-9.75, 2.92, 44.06], [-6.44, 4.6, 41.42], [-8.06, 2.89, 41.13], [-10.24, 4.6, 39.03], [-8.62, 2.88, 38.73], [-7.71, 4.61, 35.97], [-6.06, 2.9, 35.75], [-8.25, 4.6, 33.52], [-9.91, 2.85, 33.28], [-3.33, 4.62, 57.5], [-1.71, 2.9, 57.17], [-3.88, 4.62, 55.12], [-5.5, 2.9, 54.81], [-2.08, 4.6, 52.08], [-3.7, 2.89, 51.79], [-5.88, 4.6, 49.69], [-4.25, 2.88, 49.39], [-3.21, 4.64, 46.75], [-1.59, 2.92, 46.45], [-3.77, 4.64, 44.36], [-5.39, 2.92, 44.06], [-2.08, 4.6, 41.42], [-3.7, 2.89, 41.13], [-5.88, 4.6, 39.03], [-4.25, 2.88, 38.73], [-3.17, 4.67, 36.13], [-1.58, 2.89, 35.7], [-3.91, 4.64, 33.66], [-5.39, 2.86, 33.47], [-12.06, 4.62, 57.5], [-10.43, 2.9, 57.17], [-12.61, 4.62, 55.12], [-1.14, 2.9, 54.81], [-10.8, 4.6, 52.08], [-12.42, 2.89, 51.79], [-1.52, 4.6, 49.69], [-12.98, 2.88, 49.39], [-11.93, 4.64, 46.75], [-10.31, 2.92, 46.45], [-12.49, 4.64, 44.36], [-1.03, 2.92, 44.06], [-10.8, 4.6, 41.42], [-12.42, 2.89, 41.13], [-1.52, 4.6, 39.03], [-12.98, 2.88, 38.73], [-12.13, 4.62, 35.84], [-10.49, 2.86, 35.61], [-12.54, 4.51, 33.41], [-1.26, 2.86, 33.35], [-7.69, 1.18, 57.5], [-6.07, 6.34, 57.17], [-8.24, 1.18, 55.12], [-9.86, 6.34, 54.81], [-6.44, 1.16, 52.08], [-8.06, 6.33, 51.79], [-10.24, 1.16, 49.69], [-8.62, 6.32, 49.39], [-7.57, 1.2, 46.75], [-5.95, 6.36, 46.45], [-8.13, 1.2, 44.36], [-9.75, 6.36, 44.06], [-6.44, 1.16, 41.42], [-8.06, 6.33, 41.13], [-10.24, 1.16, 39.03], [-8.62, 6.32, 38.73], [-7.71, 1.18, 35.99], [-6.07, 6.34, 35.74], [-8.23, 1.17, 33.56], [-9.88, 6.37, 33.31], [-3.33, 1.18, 57.5], [-1.71, 6.34, 57.17], [-3.88, 1.18, 55.12], [-5.5, 6.34, 54.81], [-2.08, 1.16, 52.08], [-3.7, 6.33, 51.79], [-5.88, 1.16, 49.69], [-4.25, 6.32, 49.39], [-3.21, 1.2, 46.75], [-1.59, 6.36, 46.45], [-3.77, 1.2, 44.36], [-5.39, 6.36, 44.06], [-2.08, 1.16, 41.42], [-3.7, 6.33, 41.13], [-5.88, 1.16, 39.03], [-4.25, 6.32, 38.73], [-3.19, 1.12, 36.12], [-1.65, 6.32, 35.72], [-3.77, 1.17, 33.75], [-5.48, 6.4, 33.39], [-12.06, 1.18, 57.5], [-10.43, 6.34, 57.17], [-12.61, 1.18, 55.12], [-1.14, 6.34, 54.81], [-10.8, 1.16, 52.08], [-12.42, 6.33, 51.79], [-1.52, 1.16, 49.69], [-12.98, 6.32, 49.39], [-11.93, 1.2, 46.75], [-10.31, 6.36, 46.45], [-12.49, 1.2, 44.36], [-1.03, 6.36, 44.06], [-10.8, 1.16, 41.42], [-12.42, 6.33, 41.13], [-1.52, 1.16, 39.03], [-12.98, 6.32, 38.73], [-12.11, 1.12, 35.87], [-10.44, 6.32, 35.63], [-12.7, 1.1, 33.32], [-0.84, 6.13, 32.35]], "relaxed_positions_A": [[-6.54, 5.43, 6.5], [-3.27, 1.46, 6.5], [-3.28, 4.83, 6.95], [-0.0, 2.06, 6.95], [-4.9, 3.45, 8.4], [-1.64, 3.45, 8.4], [-3.27, 2.05, 9.78], [-6.54, 4.84, 9.78], [-0.0, 1.34, 10.24], [-3.27, 5.55, 10.24], [-3.27, 2.1, 13.19], [-6.54, 4.78, 13.19], [0.0, 1.39, 13.61], [-3.27, 5.5, 13.61], [-1.64, 6.88, 15.06], [-4.91, 6.88, 15.06], [-6.54, 5.5, 16.5], [-3.27, 1.39, 16.5], [-3.27, 4.78, 16.92], [0.0, 2.1, 16.92], [-6.54, 5.54, 19.91], [-3.27, 1.34, 19.91], [-3.27, 4.83, 20.33], [0.0, 2.06, 20.33], [-4.91, 3.44, 21.77], [-1.64, 3.44, 21.77], [-3.27, 2.06, 23.22], [-6.54, 4.83, 23.22], [0.0, 1.34, 23.64], [-3.27, 5.54, 23.64], [-3.24, 2.09, 26.65], [-6.47, 4.73, 26.63], [-13.05, 1.39, 27.06], [-3.2, 5.47, 27.06], [-1.64, 0.01, 28.55], [-4.86, 6.86, 28.48], [-6.51, 5.42, 29.83], [-3.25, 1.37, 29.93], [-3.35, 4.77, 30.44], [-12.97, 2.17, 30.29], [-0.0, 5.43, 6.5], [-9.81, 1.46, 6.5], [-9.82, 4.83, 6.95], [-6.54, 2.06, 6.95], [-11.45, 3.45, 8.4], [-8.18, 3.45, 8.4], [-9.81, 2.05, 9.78], [-0.0, 4.84, 9.78], [-6.54, 1.34, 10.24], [-9.82, 5.55, 10.24], [-9.81, 2.1, 13.19], [-13.09, 4.78, 13.19], [-6.54, 1.39, 13.61], [-9.81, 5.5, 13.61], [-8.18, 6.88, 15.06], [-11.45, 6.88, 15.06], [-13.09, 5.5, 16.5], [-9.81, 1.39, 16.5], [-9.81, 4.78, 16.92], [-6.54, 2.1, 16.92], [-13.09, 5.54, 19.91], [-9.81, 1.34, 19.91], [-9.81, 4.83, 20.33], [-6.54, 2.06, 20.33], [-11.45, 3.44, 21.77], [-8.18, 3.44, 21.77], [-9.81, 2.06, 23.22], [-13.09, 4.83, 23.22], [-6.54, 1.34, 23.64], [-9.81, 5.54, 23.64], [-9.76, 2.12, 26.6], [-13.08, 4.82, 26.61], [-6.5, 1.35, 27.01], [-9.83, 5.47, 27.04], [-8.13, 6.86, 28.4], [-11.37, 0.05, 28.46], [-13.04, 5.59, 30.02], [-9.75, 1.37, 29.86], [-9.69, 4.82, 30.32], [-6.58, 1.84, 30.51], [-7.83, 4.61, 57.44], [-6.21, 2.9, 57.11], [-8.38, 4.62, 55.06], [-10.01, 2.9, 54.75], [-6.58, 4.6, 52.02], [-8.2, 2.88, 51.73], [-10.38, 4.6, 49.63], [-8.76, 2.88, 49.33], [-7.71, 4.64, 46.69], [-6.09, 2.92, 46.39], [-8.27, 4.64, 44.29], [-9.89, 2.92, 44.0], [-6.58, 4.6, 41.36], [-8.2, 2.88, 41.07], [-10.38, 4.6, 38.96], [-8.76, 2.88, 38.67], [-7.7, 4.61, 35.93], [-6.06, 2.89, 35.72], [-8.21, 4.61, 33.5], [-9.87, 2.86, 33.24], [-3.47, 4.61, 57.44], [-1.85, 2.9, 57.11], [-4.02, 4.62, 55.06], [-5.64, 2.9, 54.75], [-2.22, 4.6, 52.02], [-3.84, 2.88, 51.73], [-6.02, 4.6, 49.63], [-4.4, 2.88, 49.33], [-3.35, 4.64, 46.69], [-1.73, 2.92, 46.39], [-3.91, 4.64, 44.29], [-5.53, 2.92, 44.0], [-2.22, 4.6, 41.36], [-3.84, 2.88, 41.07], [-6.02, 4.6, 38.96], [-4.4, 2.88, 38.67], [-3.18, 4.67, 36.12], [-1.6, 2.89, 35.68], [-3.9, 4.66, 33.66], [-5.36, 2.86, 33.45], [-12.2, 4.61, 57.44], [-10.57, 2.9, 57.11], [-12.75, 4.62, 55.06], [-1.28, 2.9, 54.75], [-10.94, 4.6, 52.02], [-12.56, 2.88, 51.73], [-1.66, 4.6, 49.63], [-13.12, 2.88, 49.33], [-12.08, 4.64, 46.69], [-10.45, 2.92, 46.39], [-12.63, 4.64, 44.29], [-1.17, 2.92, 44.0], [-10.94, 4.6, 41.36], [-12.56, 2.88, 41.07], [-1.66, 4.6, 38.96], [-13.12, 2.88, 38.67], [-12.11, 4.62, 35.83], [-10.5, 2.85, 35.57], [-12.54, 4.51, 33.42], [-1.24, 2.89, 33.34], [-7.83, 1.17, 57.44], [-6.21, 6.34, 57.11], [-8.38, 1.18, 55.06], [-10.01, 6.34, 54.75], [-6.58, 1.16, 52.02], [-8.2, 6.33, 51.73], [-10.38, 1.16, 49.63], [-8.76, 6.32, 49.33], [-7.71, 1.2, 46.69], [-6.09, 6.36, 46.39], [-8.27, 1.2, 44.29], [-9.89, 6.36, 44.0], [-6.58, 1.16, 41.36], [-8.2, 6.33, 41.07], [-10.38, 1.16, 38.96], [-8.76, 6.32, 38.67], [-7.7, 1.18, 35.98], [-6.09, 6.33, 35.72], [-8.23, 1.18, 33.55], [-9.85, 6.38, 33.28], [-3.47, 1.17, 57.44], [-1.85, 6.34, 57.11], [-4.02, 1.18, 55.06], [-5.64, 6.34, 54.75], [-2.22, 1.16, 52.02], [-3.84, 6.33, 51.73], [-6.02, 1.16, 49.63], [-4.4, 6.32, 49.33], [-3.35, 1.2, 46.69], [-1.73, 6.36, 46.39], [-3.91, 1.2, 44.29], [-5.53, 6.36, 44.0], [-2.22, 1.16, 41.36], [-3.84, 6.33, 41.07], [-6.02, 1.16, 38.96], [-4.4, 6.32, 38.67], [-3.2, 1.12, 36.12], [-1.64, 6.31, 35.75], [-3.76, 1.17, 33.75], [-5.47, 6.41, 33.35], [-12.2, 1.17, 57.44], [-10.57, 6.34, 57.11], [-12.75, 1.18, 55.06], [-1.28, 6.34, 54.75], [-10.94, 1.16, 52.02], [-12.56, 6.33, 51.73], [-1.66, 1.16, 49.63], [-13.12, 6.32, 49.33], [-12.08, 1.2, 46.69], [-10.45, 6.36, 46.39], [-12.63, 1.2, 44.29], [-1.17, 6.36, 44.0], [-10.94, 1.16, 41.36], [-12.56, 6.33, 41.07], [-1.66, 1.16, 38.96], [-13.12, 6.32, 38.67], [-12.12, 1.12, 35.82], [-10.43, 6.32, 35.6], [-12.69, 1.12, 33.33], [-0.88, 6.14, 32.4]], "largest_force_eV_per_A": 0.015}, "run_times": ["structure search with the learned potential PET-MAD and D3 (200 atoms): 384 s on 16 vCPUs (AMD EPYC).", "r²SCAN+rVV10 potentials and edges of a bulk crystal in our DFT code, 2 runs (8 to 10 atoms): 6 to 11 s each on 16 vCPUs (AMD EPYC, Intel Xeon).", "HSE06 band edges of a bulk crystal in our DFT code, 2 runs (8 to 10 atoms): 6 to 13 s each on 16 vCPUs (AMD EPYC).", "r²SCAN+rVV10 relaxation of a slab in our DFT code, 3 runs (80 to 200 atoms): 67 to 826 s each on 16 vCPUs (AMD EPYC).", "r²SCAN+rVV10 single point of a slab in our DFT code, 3 runs (80 to 200 atoms): 59 to 629 s each on 16 vCPUs (AMD EPYC)."]}